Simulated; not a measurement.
{"title": "O dissolved in Ru, between its sites and at its vacancies", "series": ["Light impurities in Ru, at vacancies", "Light impurities in Ru, between the sites", "O in elemental metals, at vacancies", "O in elemental metals, between the sites"], "method": "Plane-wave PAW DFT in VASP 6.6.1, in a neutral periodic cell of the ideal crystal, of fixed size, with no spin–orbit coupling. The supercells have no spin, though PBEsol tested the guest's main structures for a moment. The learned potentials PET-OMat-S 1.0 and PET-MAD-S 1.6 proposed structures and shaped the optimiser's steps, and give none of the values. r²SCAN relaxed them with quicker settings: a coarse 3×3×2 k-mesh, a smearing of 0.2 eV, a cutoff of 400 eV, and softer PAW datasets, some with fewer semicore shells. Those also gave the guest's force constants, by central differences with the host held still. Its final energies are single points at 500 eV, with the recommended or harder datasets, on a 6×6×5 mesh in the coarse mesh's density (Harris's energy), extrapolated from a smearing of 0.1 eV to none. For those each structure was given any symmetry that it had within 0.1 Å, and stretched to those datasets' lattice, which was relaxed at 800 eV. r²SCAN+rVV10, PBEsol and RPBE gave single points at those structures on the coarse mesh, stretched to each one's own lattice (for r²SCAN+rVV10 only to first order, by the pressure), and take r²SCAN's correction for the mesh and its force constants. Each relaxed its own gases and elements.", "search": "Each potential relaxed the guest from starts all over the crystal and within 2.8 Å of each vacancy, and shook the lowest forms. r²SCAN screened the unlike low ones by single points, and relaxed the likeliest. A lower form can be missed, and the guest meets no other defect or guest. Twenty random cases were searched again, harder and from another seed but with the same potentials. They gave no lower interstitial, and one trap that was 0.04 eV lower. ", "definitions": "A solution energy is that of putting one guest atom in the crystal, in the lowest form found, and is positive where that costs energy. It's static unless it has the zero-point energies, of the guest and the gas alone. At a vacancy the guest may take the empty site or lie beside it, and the removed atom joins the host. A binding energy is that gained when an interstitial guest meets a vacancy that is already there. A solubility is the guests per host atom in equilibrium with 1 bar of each named gas, for an ideal gas and guests that don't meet. Above about −2 it only says how far the guest's activity must fall for the solution to be dilute, and any compound that the guest forms with the host would cap it. Values at a temperature count the guest's own harmonic vibrations and its equivalent places, but not the host's vibrations, expansion, melting or changes of phase, which can be worth a decade or two. A relaxation volume is the defect's swelling of the crystal at a fixed shape: the rise in the cell's pressure times its volume, over the bulk modulus for an even scaling of the perfect crystal. A free crystal's can differ much where the crystal is anisotropic or its atoms shift under pressure, and a small one even in sign. The strain energy is roughly what the even swelling would release, and hasn't been taken off.", "known_errors": "The main method was set against measurements of B, C, N or O in metals, few of which are the metals of chips: 4 heats of solution were off by 35% on average (0.32 eV, at worst 0.76, and 1 too high), and their changes between hosts by 29%, with the right sign in 3 of the 3 large ones; 3 heats of solution under −2 eV were off by 3% on average (0.18 eV, at worst 0.25, and 2 too high), and their changes between hosts by 15%, with the right sign in 2 of the 2 large ones; 3 solubilities were off by 1.6 decades on average (at worst 1.6, and 1 too high). That missed our marks for the heats of solution. Any other quantity here is unchecked. In tests, a still finer mesh moved solution and binding energies by up to 0.07 eV (6%) in eight cases, harder datasets at 600 eV by up to 0.04 eV (1%) in six, and a self-consistent density moved five solution energies by up to 0.03 eV (1%). Seventeen metals' vacancies were within 3% of a second program's. The fine mesh's own correction can be 0.6 eV (20 to 60%), so the other methods, which borrow it, aren't wholly independent. The cell's size wasn't tested. Relaxation volumes come from the coarse mesh, and were up to 12% off for five interstitials, and probably about 20% for copper's vacancy, though one doubtful test gave 50%.", "host": {"name": "Ru", "structure": "hexagonal close-packed", "space_group": "P6_3/mmc (194)", "r²SCAN lattice constants, Å": [2.708, 2.708, 4.268], "r²SCAN bulk modulus, under a uniform stretch with no relaxation, GPa": 339, "supercell": "96 sites, about 11 Å or more from their images"}, "forms": {"as an interstitial": {"solution energy, eV": {"from O₂ gas": {"static": {"r²SCAN": 1.15, "r²SCAN+rVV10": 1.12, "PBEsol": 1.25, "RPBE": 1.56}, "with zero-point energies": {"r²SCAN": 1.23, "r²SCAN+rVV10": 1.19, "PBEsol": 1.33, "RPBE": 1.64}}, "from H₂O, leaving H₂": {"static": {"r²SCAN": 3.64, "r²SCAN+rVV10": 3.61, "PBEsol": 3.89, "RPBE": 3.93}, "with zero-point energies": {"r²SCAN": 3.46, "r²SCAN+rVV10": 3.43, "PBEsol": 3.71, "RPBE": 3.76}}}, "agreement": "r²SCAN, r²SCAN+rVV10, PBEsol and RPBE put the static solution energy from O₂ gas from 1.12 to 1.56 eV, a spread of 38% of r²SCAN's value.", "log₁₀ of the solubility in this form": {"under O₂": {"100 °C": {"r²SCAN": -20.9, "r²SCAN+rVV10": -20.5, "PBEsol": -22.3, "RPBE": -26.5}, "400 °C": {"r²SCAN": -13.8, "r²SCAN+rVV10": -13.5, "PBEsol": -14.5, "RPBE": -16.8}, "800 °C": {"r²SCAN": -10.4, "r²SCAN+rVV10": -10.2, "PBEsol": -10.8, "RPBE": -12.3}}, "under H₂O and H₂": {"100 °C": {"r²SCAN": -49.2, "r²SCAN+rVV10": -48.8, "PBEsol": -52.6, "RPBE": -53.3}, "400 °C": {"r²SCAN": -28.3, "r²SCAN+rVV10": -28.0, "PBEsol": -30.2, "RPBE": -30.5}, "800 °C": {"r²SCAN": -18.4, "r²SCAN+rVV10": -18.3, "PBEsol": -19.6, "RPBE": -19.8}}}, "r²SCAN's lowest form": {"form": "The guest lies 1.49 Å from the nearest site, which is one of Ru.", "guest's nearest atoms' distances, Å": {"Ru": [1.88, 1.91, 1.91, 1.91]}, "guest's Bader charge, e": -0.96, "guest's Bader volume, Å³": 7.0, "quanta of the guest's vibrations, meV": [78, 78, 94], "relaxation volume, Å³": 11.1, "strain energy of the fixed cell, eV": 0.1, "atoms around the guest (x y z from it, Å)": "Ru 0.00 0.00 -1.88; Ru 1.52 -0.88 0.76; Ru -1.52 -0.88 0.76; Ru 0.00 1.75 0.76; Ru 0.00 0.00 2.80; Ru 2.71 -0.01 -1.52; Ru -2.71 -0.01 -1.52; Ru -1.35 2.35 -1.52; Ru 1.35 2.35 -1.52; Ru 1.36 -2.35 -1.52; Ru -1.36 -2.35 -1.52; Ru 2.71 1.56 0.64; Ru -2.71 1.56 0.64; Ru 0.00 -3.13 0.64"}}, "at a vacancy": {"lone vacancy's formation energy, eV": {"r²SCAN": 2.8, "r²SCAN+rVV10": 2.97, "PBEsol": 3.03, "RPBE": 2.64}, "solution energy, with the making of the vacancy, eV": {"from O₂ gas": {"static": {"r²SCAN": 1.41, "r²SCAN+rVV10": 1.42, "PBEsol": 1.54, "RPBE": 1.7}, "with zero-point energies": {"r²SCAN": 1.44, "r²SCAN+rVV10": 1.46, "PBEsol": 1.57, "RPBE": 1.74}}, "from H₂O, leaving H₂": {"static": {"r²SCAN": 3.89, "r²SCAN+rVV10": 3.91, "PBEsol": 4.17, "RPBE": 4.07}, "with zero-point energies": {"r²SCAN": 3.68, "r²SCAN+rVV10": 3.69, "PBEsol": 3.96, "RPBE": 3.86}}}, "binding energy, eV": {"static": {"r²SCAN": 2.55, "r²SCAN+rVV10": 2.66, "PBEsol": 2.75, "RPBE": 2.5}, "with zero-point energies": {"r²SCAN": 2.59, "r²SCAN+rVV10": 2.7, "PBEsol": 2.79, "RPBE": 2.53}}, "agreement": "r²SCAN, r²SCAN+rVV10, PBEsol and RPBE put the static binding energy from 2.50 to 2.75 eV, a spread of 10% of r²SCAN's value.", "log₁₀ of the vacancies per host atom that would trap half of the guests": {"100 °C": {"r²SCAN": -35.1, "r²SCAN+rVV10": -36.6, "PBEsol": -37.7, "RPBE": -34.4}, "400 °C": {"r²SCAN": -19.6, "r²SCAN+rVV10": -20.5, "PBEsol": -21.1, "RPBE": -19.2}, "800 °C": {"r²SCAN": -12.5, "r²SCAN+rVV10": -13.0, "PBEsol": -13.4, "RPBE": -12.2}}, "log₁₀ of the solubility in this form, with vacancies in equilibrium": {"under O₂": {"100 °C": {"r²SCAN": -23.7, "r²SCAN+rVV10": -23.9, "PBEsol": -25.5, "RPBE": -27.8}, "400 °C": {"r²SCAN": -15.1, "r²SCAN+rVV10": -15.2, "PBEsol": -16.1, "RPBE": -17.4}, "800 °C": {"r²SCAN": -11.1, "r²SCAN+rVV10": -11.1, "PBEsol": -11.7, "RPBE": -12.5}}, "under H₂O and H₂": {"100 °C": {"r²SCAN": -52.0, "r²SCAN+rVV10": -52.2, "PBEsol": -55.8, "RPBE": -54.5}, "400 °C": {"r²SCAN": -29.6, "r²SCAN+rVV10": -29.8, "PBEsol": -31.8, "RPBE": -31.1}, "800 °C": {"r²SCAN": -19.1, "r²SCAN+rVV10": -19.2, "PBEsol": -20.5, "RPBE": -20.0}}}, "in r²SCAN": {"form": "The guest lies 0.98 Å from the nearest site, which is one of Ru. Site with no atom of its own within 0.7 Å: Ru (1.0 Å from the guest).", "guest's nearest atoms' distances, Å": {"Ru": [1.98, 1.98, 1.98]}, "guest's Bader charge, e": -0.87, "guest's Bader volume, Å³": 9.0, "quanta of the guest's vibrations, meV": [56, 56, 61], "relaxation volume, Å³": 0.1, "strain energy of the fixed cell, eV": 0.0, "atoms around the guest (x y z from it, Å)": "Ru 1.40 -0.81 1.15; Ru -1.40 -0.81 1.15; Ru 0.00 1.61 1.15; Ru 2.74 0.00 -1.00; Ru -2.74 0.00 -1.00; Ru -1.37 2.37 -1.00; Ru 1.37 2.37 -1.00; Ru 1.37 -2.38 -1.00; Ru -1.37 -2.38 -1.00; Ru 0.00 0.00 3.32; Ru 2.71 1.57 1.14; Ru -2.71 1.57 1.14; Ru 0.00 -3.13 1.14; Ru 1.33 -0.77 -3.11; Ru -1.33 -0.77 -3.11; Ru 0.00 1.54 -3.11"}}}, "run_times": ["a perfect crystal, relaxed in r²SCAN in VASP, 3 runs (2 atoms): 57 to 216 s each on 32 vCPUs (AMD EPYC, Intel Xeon).", "a perfect crystal, relaxed in PBEsol in VASP, 2 runs (2 atoms): 61 to 92 s each on 32 vCPUs (AMD EPYC).", "a perfect crystal, relaxed in RPBE in VASP, 2 runs (2 atoms): 104 to 131 s each on 32 vCPUs (AMD EPYC).", "a perfect crystal, relaxed in r²SCAN+rVV10 in VASP, 2 runs (2 atoms): 146 to 169 s each on 32 vCPUs (AMD EPYC, Intel Xeon).", "a reference gas, relaxed in r²SCAN in VASP, with its vibrations, 3 runs (2 to 3 atoms): 197 to 478 s each on 16 vCPUs (AMD EPYC).", "a reference gas, relaxed in PBEsol in VASP, with its vibrations, 3 runs (2 to 3 atoms): 195 to 297 s each on 16 vCPUs (AMD EPYC, Intel Xeon).", "a reference gas, relaxed in RPBE in VASP, with its vibrations, 3 runs (2 to 3 atoms): 90 to 297 s each on 16 vCPUs (AMD EPYC, Intel Xeon).", "a reference gas, relaxed in r²SCAN+rVV10 in VASP, with its vibrations, 3 runs (2 to 3 atoms): 550 to 1,077 s each on 16 vCPUs (AMD EPYC).", "single points in r²SCAN and r²SCAN+rVV10 in VASP, with Bader charges by critic2, and r²SCAN's levels on the fine mesh, 6 runs (95 to 97 atoms): 4,371 to 12,012 s each on 32 vCPUs (AMD EPYC, Intel Xeon).", "a PBEsol single point in VASP, on the coarse mesh, 6 runs (95 to 97 atoms): 1,315 to 3,313 s each on 16 vCPUs (AMD EPYC, Intel Xeon).", "a RPBE single point in VASP, on the coarse mesh, 6 runs (95 to 97 atoms): 2,048 to 2,793 s each on 16 vCPUs (AMD EPYC, Intel Xeon).", "a search for forms and paths with the learned potential PET-OMat-S 1.0, which only proposes structures (97 atoms): 599 s on 8 vCPUs (AMD EPYC).", "a search for forms and paths with the learned potential PET-MAD-S 1.6, which only proposes structures (97 atoms): 989 s on 8 vCPUs (AMD EPYC).", "the choice of the next runs, with any further paths from the learned potential PET-OMat-S 1.0, 3 runs: 2 to 3 s each on 4 vCPUs (AMD EPYC).", "a r²SCAN single point in VASP, to screen a proposed structure, 9 runs (96 to 97 atoms): 1,185 to 1,644 s each on 16 vCPUs (AMD EPYC, Intel Xeon).", "a r²SCAN relaxation in VASP, with the guest's force constants, 2 runs (96 to 97 atoms): 3,136 to 4,211 s each on 32 vCPUs (AMD EPYC).", "a r²SCAN search for a saddle in VASP, with the guest's force constants and a descent to its ends, 2 runs (97 atoms): 7,456 to 7,690 s each on 32 vCPUs (AMD EPYC).", "PBEsol single points in VASP, with and without spin, 3 runs (96 to 97 atoms): 1,940 to 3,431 s each on 16 vCPUs (AMD EPYC, Intel Xeon).", "a search for single sites' forms with the learned potential PET-MAD-S 1.6, which only proposes structures (95 atoms): 190 s on 4 vCPUs (AMD EPYC).", "a search for single sites' forms with the learned potential PET-OMat-S 1.0, which only proposes structures (95 atoms): 109 s on 4 vCPUs (AMD EPYC).", "a r²SCAN relaxation in VASP (95 atoms): 1,667 s on 32 vCPUs (AMD EPYC).", "a search for the guest's forms at a vacancy with the learned potential PET-OMat-S 1.0, which only proposes structures (96 atoms): 180 s on 8 vCPUs (AMD EPYC).", "a search for the guest's forms at a vacancy with the learned potential PET-MAD-S 1.6, which only proposes structures (96 atoms): 371 s on 8 vCPUs (AMD EPYC)."]}